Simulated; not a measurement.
{"formula": "Mg2CuN", "space_group": "Cmcm", "property": "orbital make-up of the electronic states", "method": {"name": "r²SCAN, with Löwdin's projections of the states", "program": "our DFT code", "known_error": "In our tests on 61 crystals, our DFT code and VASP agreed within 0.05 eV on a centre and 1 point on a share nine times in ten, but another choice of orbitals often changes a share by 10 to 60% of itself, and typically moves a centre by 0.1 eV, or by 0.3 for an early metal's d and 0.7 for a metal's p."}, "notes": ["Our DFT code projects the states on free atoms' orbitals, made orthogonal by Löwdin's method, and our own script averages over energy, so counts and shares are approximate.", "A shell's centre is the mean energy of the middle 80% of its filled states, over all its element's atoms, and its marks are the means around their 10% and 90% points. Its count includes its share of the bonds, so a formally empty shell has one too.", "What a shell has below the lowest energy that is counted, as in the 2s bands of N, O and F, is left out, so its count can be short.", "Energies are from the Fermi level, and states are counted down to −12 eV. A shell may have gaps between its marks, so its centre is a mean and needn't be a level. Weight in a distant band can pull a mark far out, and the centre too.", "Densities of states are of both spins, and are converged to about 5%, except beside narrow peaks and in dips. Those at the Fermi level are averaged over about 0.1 eV, so beside a steep edge they take in its tail."], "caution": "Some of these results are doubtful; see the notes after them.", "structure": {"cell": {"a": 3.148, "b": 16.366, "c": 4.182}, "sites": [["Mg", "4c", 0, 0.1072, 0.25], ["Mg", "4c", 0, 0.2803, 0.25], ["Cu", "4c", 0, 0.4662, 0.25], ["N", "4c", 0, 0.6925, 0.25]], "relaxed_in": "r²SCAN", "starting_structure": "a guess, made by putting other elements into a known structure and scaling its cell"}, "values": {"filled_shells": {"Cu 3d": {"electrons_per_atom": 9.9, "centre_eV": -3.01, "lower_mark_eV": -3.9, "upper_mark_eV": -2.2}, "N 2p": {"electrons_per_atom": 5.0, "centre_eV": -3.12, "lower_mark_eV": -5.0, "upper_mark_eV": -1.6}}, "states_at_the_fermi_level_per_eV_per_atom": 0.19, "mean_states_per_eV_per_atom_in_ranges_from_the_fermi_level": {"−1.5 to 0 eV": 0.19, "−0.3 to 0 eV": 0.18, "0 to 0.3 eV": 0.2, "0 to 1.5 eV": 0.25}, "shares_at_the_fermi_level_percent": {"N 2p": 24, "Cu 3d": 6, "the rest": 70}, "states_at_the_fermi_level_per_eV_per_atom_of_its_element": {"Cu 3d": 0.049, "N 2p": 0.19}}, "ground_state": {"method": "r²SCAN", "program": "our DFT code", "energy_above_hull_meV_per_atom": 214, "magnetic_order": "none"}, "notes_on_the_results": {"notes": ["Within 1.5 eV of the Fermi level the density of states, per eV and atom and averaged over about 0.1 eV, is highest (0.32) at +1.35 eV. Within 1.5 eV of the Fermi level it is lowest (0.16) at −0.35 eV.", "The rest of the states lies in shells that aren't named, such as most elements' outer s, or in no orbital, as between the atoms. At the Fermi level it is so large that the named shells are a poor description. Most metals' empty p shells aren't projected on, so their neighbours' counts and shares take in part of that weight."]}, "run_times": {"this_property": ["Our DFT code, r²SCAN single point with density of states (8 atoms, 1,089 k-points, 7,056-point k-mesh for the density of states): 29 s on 16 vCPUs (AMD EPYC)."]}}